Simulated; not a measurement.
{"formula": "Rh4Si3P", "space_group": "Pm", "property": "Bader charges", "method": {"name": "r²SCAN, with Bader's analysis of the density", "program": "our DFT code", "known_error": "In our tests on over 100 crystals, our DFT code's and VASP's mean charges of an element differed by 0.01 e in the median, and by about 0.3 e at most, in perchlorates, where our DFT code's match a calculation with all the electrons."}, "notes": ["Sites are numbered by element in the order of the structure's list, and are given only where an element's atoms differ by 0.05 e or more.", "A Bader charge is not an oxidation state: in a salt it's usually smaller, and in an alloy it also counts how the atoms share the space.", "Our own script averages the atoms' charges, and gives any maximum of the density on a bond between two like atoms of a non-metal or metalloid to those atoms.", "Electrons between the atoms, as in an electride, count as an atom's unless the density has a maximum there."], "structure": {"cell": {"a": 5.459, "b": 3.292, "c": 6.153, "beta": 90.25}, "sites": [["Rh", "1a", 0, 0, 0], ["Rh", "1a", 0.5056, 0, 0.9137], ["Rh", "1b", 0.5114, 0.5, 0.5137], ["Rh", "1b", 1.0071, 0.5, 0.4117], ["Si", "1a", 0.1965, 0, 0.6372], ["Si", "1a", 0.6853, 0, 0.277], ["Si", "1b", 0.3271, 0.5, 0.1437], ["P", "1b", 0.8289, 0.5, 0.7765]], "relaxed_in": "r²SCAN", "starting_structure": "a guess, made by putting other elements into a known structure and scaling its cell"}, "values": {"mean_charges_e": {"Rh": -0.64, "Si": 0.87, "P": -0.06}, "charges_of_unlike_sites_e": {"Rh1": -0.4, "Rh2": -0.72, "Rh3": -0.72, "Rh4": -0.71, "Si1": 0.94, "Si2": 0.83, "Si3": 0.84}, "mean_basin_volumes_Å3": {"Rh": 16.2, "Si": 10.8, "P": 13.5}}, "ground_state": {"method": "r²SCAN", "program": "our DFT code", "energy_above_hull_meV_per_atom": 0, "magnetic_order": "none"}, "run_times": {"this_property": ["Our DFT code, r²SCAN single point with Bader charges (8 atoms, 792 k-points): 20 s on 16 vCPUs (AMD EPYC)."]}}